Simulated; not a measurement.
{"formula": "ZnS2O7", "space_group": "P-1", "property": "infrared spectrum", "method": {"name": "r²SCAN, from the harmonic vibrations at Γ and the Born charges", "program": "dft", "known_error": "In our tests of r²SCAN on 200 measured infrared and Raman lines of 41 crystals, half of the frequencies were within 1.6% and nine in ten within 7%, soft ones worst, but no intensity was compared with a measurement."}, "notes": ["By symmetry, the optical modes are 27Ag, seen in Raman spectra alone; and 30Au, seen in infrared spectra alone.", "Only a few kinds of bond are examined in naming a mode's motion, so it may also stretch others.", "The lines are at their harmonic, transverse frequencies. Stability away from Γ wasn't calculated. Intensities are areas, averaged over directions and for a mole of the formula as it's written. A relative one has the largest as 100, and is null where symmetry forbids the line. Only the main shares of the kinetic energy are given.", "The remaining notes are on the crystal's structure and ground state.", "The gap in r²SCAN is typically 20 to 30% too narrow, by our tests."], "structure": {"cell": {"a": 4.872, "b": 7.019, "c": 8.162, "alpha": 93.37, "beta": 94.23, "gamma": 107.41}, "sites": [["Zn", "1a", 0, 0, 0], ["Zn", "1h", 0.5, 0.5, 0.5], ["S", "2i", 0.0259, 0.6528, 0.2732], ["S", "2i", 0.3626, 0.7445, 0.8147], ["O", "2i", 0.0977, 0.8241, 0.1778], ["O", "2i", 0.1425, 0.8444, 0.8191], ["O", "2i", 0.1228, 0.3228, 0.5833], ["O", "2i", 0.2654, 0.5736, 0.3048], ["O", "2i", 0.2092, 0.5135, 0.8567], ["O", "2i", 0.4131, 0.1934, 0.0498], ["O", "2i", 0.4609, 0.7342, 0.6521]], "relaxed_in": "r²SCAN", "starting_structure": "a guess, made by putting other elements into another crystal's structure, and relaxing or resizing it with learned potentials"}, "values": {"infrared_active_lines": 30, "strongest_line_cm-1": 1249, "its_intensity_km_per_mol": 1416, "total_intensity_km_per_mol": 5863, "highest_polar_longitudinal_frequency_cm-1": 1361, "lines": [{"frequency_cm-1": 64, "symmetry": "Ag", "relative_intensity": null, "raman_active": true, "kinetic_energy": "O 67%, S 33%", "motion": "shifts S₂O₇ groups"}, {"frequency_cm-1": 82, "symmetry": "Ag", "relative_intensity": null, "raman_active": true, "kinetic_energy": "O 88%"}, {"frequency_cm-1": 94, "symmetry": "Au", "relative_intensity": 0, "raman_active": false, "kinetic_energy": "Zn 47%, O 40%"}, {"frequency_cm-1": 111, "symmetry": "Ag", "relative_intensity": null, "raman_active": true, "kinetic_energy": "O 81%, S 19%", "motion": "turns S₂O₇ groups"}, {"frequency_cm-1": 121, "symmetry": "Au", "relative_intensity": 1, "raman_active": false, "kinetic_energy": "O 83%", "motion": "bends S₂O₇ groups"}, {"frequency_cm-1": 122, "symmetry": "Ag", "relative_intensity": null, "raman_active": true, "kinetic_energy": "O 73%, S 27%", "motion": "shifts S₂O₇ groups"}, {"frequency_cm-1": 124, "symmetry": "Au", "relative_intensity": 3, "raman_active": false, "kinetic_energy": "O 46%, Zn 33%, S 20%"}, {"frequency_cm-1": 135, "symmetry": "Ag", "relative_intensity": null, "raman_active": true, "kinetic_energy": "O 75%, S 25%"}, {"frequency_cm-1": 135, "symmetry": "Au", "relative_intensity": 4, "raman_active": false, "kinetic_energy": "O 55%, Zn 41%"}, {"frequency_cm-1": 147, "symmetry": "Au", "relative_intensity": 4, "raman_active": false, "kinetic_energy": "Zn 84%"}, {"frequency_cm-1": 151, "symmetry": "Au", "relative_intensity": 2, "raman_active": false, "kinetic_energy": "O 61%, Zn 38%"}, {"frequency_cm-1": 159, "symmetry": "Ag", "relative_intensity": null, "raman_active": true, "kinetic_energy": "O 91%", "motion": "bends S₂O₇ groups"}, {"frequency_cm-1": 166, "symmetry": "Au", "relative_intensity": 5, "raman_active": false, "kinetic_energy": "Zn 54%, O 39%"}, {"frequency_cm-1": 182, "symmetry": "Au", "relative_intensity": 3, "raman_active": false, "kinetic_energy": "O 54%, Zn 39%"}, {"frequency_cm-1": 189, "symmetry": "Ag", "relative_intensity": null, "raman_active": true, "kinetic_energy": "O 77%, S 23%"}, {"frequency_cm-1": 201, "symmetry": "Ag", "relative_intensity": null, "raman_active": true, "kinetic_energy": "O 89%", "motion": "bends S₂O₇ groups"}, {"frequency_cm-1": 202, "symmetry": "Au", "relative_intensity": 2, "raman_active": false, "kinetic_energy": "Zn 56%, O 39%"}, {"frequency_cm-1": 225, "symmetry": "Au", "relative_intensity": 7, "raman_active": false, "kinetic_energy": "O 54%, Zn 37%", "motion": "stretches Zn–O"}, {"frequency_cm-1": 242, "symmetry": "Au", "relative_intensity": 4, "raman_active": false, "kinetic_energy": "O 63%, Zn 31%"}, {"frequency_cm-1": 274, "symmetry": "Ag", "relative_intensity": null, "raman_active": true, "kinetic_energy": "O 94%", "motion": "bends S₂O₇ groups"}, {"frequency_cm-1": 277, "symmetry": "Au", "relative_intensity": 7, "raman_active": false, "kinetic_energy": "O 68%, Zn 21%", "motion": "stretches Zn–O"}, {"frequency_cm-1": 330, "symmetry": "Ag", "relative_intensity": null, "raman_active": true, "kinetic_energy": "O 90%", "motion": "bends S₂O₇ groups"}, {"frequency_cm-1": 330, "symmetry": "Au", "relative_intensity": 2, "raman_active": false, "kinetic_energy": "O 90%", "motion": "bends S₂O₇ groups"}, {"frequency_cm-1": 342, "symmetry": "Au", "relative_intensity": 2, "raman_active": false, "kinetic_energy": "O 79%", "motion": "bends S₂O₇ groups"}, {"frequency_cm-1": 345, "symmetry": "Ag", "relative_intensity": null, "raman_active": true, "kinetic_energy": "O 84%, S 16%", "motion": "bends S₂O₇ groups"}, {"frequency_cm-1": 371, "symmetry": "Ag", "relative_intensity": null, "raman_active": true, "kinetic_energy": "O 87%", "motion": "bends S₂O₇ groups"}, {"frequency_cm-1": 376, "symmetry": "Au", "relative_intensity": 4, "raman_active": false, "kinetic_energy": "O 86%", "motion": "bends S₂O₇ groups"}, {"frequency_cm-1": 450, "symmetry": "Au", "relative_intensity": 0, "raman_active": false, "kinetic_energy": "O 98%", "motion": "bends S₂O₇ groups"}, {"frequency_cm-1": 453, "symmetry": "Ag", "relative_intensity": null, "raman_active": true, "kinetic_energy": "O 99%", "motion": "bends S₂O₇ groups"}, {"frequency_cm-1": 507, "symmetry": "Au", "relative_intensity": 3, "raman_active": false, "kinetic_energy": "O 85%", "motion": "bends S₂O₇ groups"}, {"frequency_cm-1": 511, "symmetry": "Ag", "relative_intensity": null, "raman_active": true, "kinetic_energy": "O 87%", "motion": "bends S₂O₇ groups"}, {"frequency_cm-1": 544, "symmetry": "Ag", "relative_intensity": null, "raman_active": true, "kinetic_energy": "O 75%, S 25%", "motion": "bends S₂O₇ groups"}, {"frequency_cm-1": 547, "symmetry": "Ag", "relative_intensity": null, "raman_active": true, "kinetic_energy": "O 70%, S 30%", "motion": "bends S₂O₇ groups"}, {"frequency_cm-1": 548, "symmetry": "Au", "relative_intensity": 15, "raman_active": false, "kinetic_energy": "O 71%, S 28%", "motion": "bends S₂O₇ groups"}, {"frequency_cm-1": 553, "symmetry": "Au", "relative_intensity": 2, "raman_active": false, "kinetic_energy": "O 75%, S 24%", "motion": "bends S₂O₇ groups"}, {"frequency_cm-1": 559, "symmetry": "Ag", "relative_intensity": null, "raman_active": true, "kinetic_energy": "O 69%, S 31%", "motion": "bends S₂O₇ groups"}, {"frequency_cm-1": 571, "symmetry": "Au", "relative_intensity": 25, "raman_active": false, "kinetic_energy": "O 66%, S 32%", "motion": "bends S₂O₇ groups"}, {"frequency_cm-1": 586, "symmetry": "Ag", "relative_intensity": null, "raman_active": true, "kinetic_energy": "O 78%, S 22%", "motion": "bends S₂O₇ groups"}, {"frequency_cm-1": 593, "symmetry": "Au", "relative_intensity": 8, "raman_active": false, "kinetic_energy": "O 75%, S 23%", "motion": "bends S₂O₇ groups"}, {"frequency_cm-1": 648, "symmetry": "Ag", "relative_intensity": null, "raman_active": true, "kinetic_energy": "O 73%, S 27%", "motion": "bends S₂O₇ groups"}, {"frequency_cm-1": 648, "symmetry": "Au", "relative_intensity": 2, "raman_active": false, "kinetic_energy": "O 71%, S 28%", "motion": "bends S₂O₇ groups"}, {"frequency_cm-1": 734, "symmetry": "Au", "relative_intensity": 11, "raman_active": false, "kinetic_energy": "O 55%, S 44%", "motion": "stretches S–O"}, {"frequency_cm-1": 735, "symmetry": "Ag", "relative_intensity": null, "raman_active": true, "kinetic_energy": "O 89%", "motion": "stretches S–O antisymmetrically"}, {"frequency_cm-1": 753, "symmetry": "Au", "relative_intensity": 45, "raman_active": false, "kinetic_energy": "O 87%", "motion": "stretches S–O antisymmetrically"}, {"frequency_cm-1": 756, "symmetry": "Ag", "relative_intensity": null, "raman_active": true, "kinetic_energy": "O 58%, S 42%", "motion": "stretches S–O symmetrically"}, {"frequency_cm-1": 1057, "symmetry": "Ag", "relative_intensity": null, "raman_active": true, "kinetic_energy": "O 97%", "motion": "stretches S–O symmetrically"}, {"frequency_cm-1": 1063, "symmetry": "Au", "relative_intensity": 10, "raman_active": false, "kinetic_energy": "O 97%", "motion": "stretches S–O symmetrically"}, {"frequency_cm-1": 1115, "symmetry": "Au", "relative_intensity": 7, "raman_active": false, "kinetic_energy": "O 86%", "motion": "stretches S–O symmetrically"}, {"frequency_cm-1": 1133, "symmetry": "Ag", "relative_intensity": null, "raman_active": true, "kinetic_energy": "O 85%, S 15%", "motion": "stretches S–O symmetrically"}, {"frequency_cm-1": 1222, "symmetry": "Ag", "relative_intensity": null, "raman_active": true, "kinetic_energy": "O 56%, S 44%", "motion": "stretches S–O antisymmetrically"}, {"frequency_cm-1": 1228, "symmetry": "Ag", "relative_intensity": null, "raman_active": true, "kinetic_energy": "O 55%, S 45%", "motion": "stretches S–O antisymmetrically"}, {"frequency_cm-1": 1243, "symmetry": "Au", "relative_intensity": 12, "raman_active": false, "kinetic_energy": "O 56%, S 44%", "motion": "stretches S–O antisymmetrically"}, {"frequency_cm-1": 1247, "symmetry": "Ag", "relative_intensity": null, "raman_active": true, "kinetic_energy": "O 56%, S 44%", "motion": "stretches S–O antisymmetrically"}, {"frequency_cm-1": 1249, "symmetry": "Au", "relative_intensity": 100, "raman_active": false, "kinetic_energy": "O 56%, S 44%", "motion": "stretches S–O antisymmetrically"}, {"frequency_cm-1": 1270, "symmetry": "Au", "relative_intensity": 69, "raman_active": false, "kinetic_energy": "O 56%, S 44%", "motion": "stretches S–O antisymmetrically"}, {"frequency_cm-1": 1284, "symmetry": "Au", "relative_intensity": 56, "raman_active": false, "kinetic_energy": "O 56%, S 44%", "motion": "stretches S–O antisymmetrically"}, {"frequency_cm-1": 1355, "symmetry": "Ag", "relative_intensity": null, "raman_active": true, "kinetic_energy": "O 55%, S 45%", "motion": "stretches S–O antisymmetrically"}]}, "ground_state": {"method": "r²SCAN", "program": "dft", "energy_above_hull_meV_per_atom": 0, "magnetic_order": "none"}, "notes_on_the_results": {"notes": ["The Born charges, as means over directions and each element's atoms, are 2.61 for Zn, 3.54 for S and −1.39 for O. A line's dipole needn't follow from the mean Born charges, since their principal values run from 1.70 to 3.06 for Zn and from −2.88 to −0.75 for O."]}, "run_times": {"this_property": ["r²SCAN DFPT Γ-point phonons, permittivity and Born charges with their ground state (20 atoms, 40 k-points, further k-points of its own for the field's response): 54 s on 16 vCPUs (AMD EPYC)."]}}